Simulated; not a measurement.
{"series": "Adsorption of triazole on metals with adsorbed O", "what_changes": "the metal, with its usual cover of O", "about": "These values are gathered from the members' own records, and the series may have further members that aren't given here. A pair of members is compared in the methods that have both. The methods disagree on it if two put it in opposite orders, each by more than any stated margin, and it's otherwise too close to tell if one is within that margin. Signs are counted likewise. A percentage is null where the mean size is within the margin. Agreement between methods doesn't show that they're right.", "quantities": [{"quantity": "adsorption energy, in eV", "methods_and_checks": ["Plane-wave PAW DFT, with one adsorbate in a periodic slab's cell. A learned potential proposed the poses, r²SCAN+rVV10 relaxed the best, and the other functionals took its lowest structure, which they relaxed again on metals and left as it was elsewhere, so another form may be lower in them. Each value is for the lowest structure found in which the adsorbate stays whole, counted from the clean slab and the free adsorbate, and is negative for binding. A member that reacted in every start, or in effect in its lowest structure, is missing. Reactions weren't searched for and no barrier was calculated, so a member with no remark on a lower product may be only metastable too. Members can also differ in their cell, as each one's coverage shows, and unlike surfaces in their slab's thickness and in how fully they're ended."], "members": [{"member": "Mo(110), with half a layer of O in threefold hollows (2×1)", "note": "0.9 per nm²; N bonded to the surface's Mo at 2.27 Å, hydrogen-bonded; its class is unchecked against measurements", "r²SCAN+rVV10": -1.38, "rev-vdW-DF2": -1.23, "vdW-DF2": -1.0}, {"member": "Ru(0001), with a quarter layer of O in hcp hollows (2×2)", "note": "1.0 per nm²; N bonded to the surface's Ru at 2.14 Å, hydrogen-bonded; its class is unchecked against measurements", "r²SCAN+rVV10": -1.8, "rev-vdW-DF2": -1.61, "vdW-DF2": -1.29}, {"member": "W(110), with half a layer of O in threefold hollows (2×1)", "note": "0.9 per nm²; N bonded to the surface's W at 2.25 Å, hydrogen-bonded; the search also met a lower product of a reaction, at -2.20 eV in r²SCAN+rVV10; its class is unchecked against measurements", "r²SCAN+rVV10": -1.35, "rev-vdW-DF2": -1.22, "vdW-DF2": -0.98}], "agreement": {"margin": 0.05, "all methods": {"on_each_member's_sign": {"agree": 3, "disagree": 0}, "on_each_pair's_order": {"agree": 2, "disagree": 0, "too_close_to_tell": 1}}, "rev-vdW-DF2 against r²SCAN+rVV10": {"on_each_member's_sign": {"agree": 3, "disagree": 0}, "on_each_pair's_order": {"agree": 2, "disagree": 0, "too_close_to_tell": 1}, "mean_difference": 0.157, "mean_absolute_difference_as_percent_of_the_mean_size": 10.4, "mean_absolute_difference_in_changes_between_members_as_percent_of_their_mean_size": 13.3}, "vdW-DF2 against r²SCAN+rVV10": {"on_each_member's_sign": {"agree": 3, "disagree": 0}, "on_each_pair's_order": {"agree": 2, "disagree": 0, "too_close_to_tell": 1}, "mean_difference": 0.42, "mean_absolute_difference_as_percent_of_the_mean_size": 27.8, "mean_absolute_difference_in_changes_between_members_as_percent_of_their_mean_size": 31.1}}}]}